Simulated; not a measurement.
{"formula": "Sr4Hf3IrO12", "space_group": "P-1", "property": "infrared spectrum", "method": {"name": "PBEsol+U (U = 2.5 eV on Ir), from the harmonic vibrations at Γ and the Born charges", "program": "dft", "known_error": "In our tests of r²SCAN on 200 measured infrared and Raman lines of 41 crystals, half of the frequencies were within 1.6% and nine in ten within 7%, soft ones worst, but no intensity was compared with a measurement; none of those tests was on a magnet or was in PBEsol+U."}, "notes": ["By symmetry, the optical modes are 24Ag, seen in Raman spectra alone; and 33Au, seen in infrared spectra alone.", "Only a few kinds of bond are examined in naming a mode's motion, so it may also stretch others.", "The lines are at their harmonic, transverse frequencies. Stability away from Γ wasn't calculated. Intensities are areas, averaged over directions and for a mole of the formula as it's written. A relative one has the largest as 100, and is null where symmetry forbids the line. Only the main shares of the kinetic energy are given.", "HSE06, or a U, can also open a gap in a crystal that is really a metal, and an insulator's response then doesn't apply to it.", "The remaining notes are on the crystal's structure and ground state.", "Without a U, r²SCAN can turn an insulating oxide or halide with moments into a metal.", "The magnetic orders were compared without spin–orbit coupling, which is strong on Ir, and can change which is lowest.", "r²SCAN can give a metal moments that are too large, or that the real one lacks, and can choose the wrong order."], "caution": "Some of these results are doubtful; see the notes after them.", "structure": {"cell": {"a": 5.724, "b": 5.728, "c": 8.111, "alpha": 89.91, "beta": 90.11, "gamma": 90.4}, "sites": [["Sr", "2i", 0.0231, 0.5016, 0.2571], ["Sr", "2i", 0.4819, 0.0042, 0.7439], ["Hf", "1a", 0, 0, 0], ["Hf", "1b", 0, 0, 0.5], ["Hf", "1e", 0.5, 0.5, 0], ["Ir", "1h", 0.5, 0.5, 0.5], ["O", "2i", 0.0055, 0.9402, 0.7496], ["O", "2i", 0.2062, 0.2945, 0.9677], ["O", "2i", 0.2387, 0.2722, 0.531], ["O", "2i", 0.2681, 0.7661, 0.4714], ["O", "2i", 0.2946, 0.7943, 0.028], ["O", "2i", 0.4876, 0.4422, 0.2545]], "relaxed_in": "r²SCAN", "starting_structure": "a guess, made by putting other elements into another crystal's structure, and relaxing or resizing it with learned potentials"}, "values": {"infrared_active_lines": 33, "strongest_line_cm-1": null}, "ground_state": {"method": "r²SCAN", "program": "dft", "energy_above_hull_meV_per_atom": 10, "magnetic_order": "ferromagnetic", "kind_of_order_is_decided_in_this_method": false}, "notes_on_the_results": {"notes": ["Those differ slightly, which adds to the error of any difference between the runs, and can by itself fail a check.", "In r²SCAN the gap is under 0.3 eV, so the crystal was relaxed again in PBEsol+U, with a U of 2.5 eV on Ir. These results are for that crystal, and the structure that is given is the one from which it began. The new cell is 1.3% smaller, and its gap on the k-mesh is 0.18 eV. In PBEsol+U the gap is only 0.18 eV, under the 0.3 eV that we ask of an infrared spectrum. So the spectrum's numbers are only as calculated, and none but the number of lines counts as a value.", "The second strongest line, at 562 cm⁻¹, is 97% as strong as the strongest, so a small error could make them change places.", "The Born charges, as means over directions and each element's atoms, are 2.56 for Sr, 6.07 for Hf, 3.84 for Ir and −2.69 for O. A line's dipole needn't follow from the mean Born charges, since their principal values run from 2.72 to 4.62 for Ir and from −4.90 to −1.31 for O.", "The crystal has no gap in r²SCAN, and a separate run found one of 1.10 eV in HSE06. That gap is without spin–orbit coupling, which could narrow or close it.", "The remaining notes are on the crystal's structure and ground state.", "The magnetic order is undecided, since the lowest states are too close to rank with confidence.", "Spin–orbit coupling takes the ground state's largest spin moment from 0.47 to 0.27 μB."]}, "run_times": {"this_property": ["PBEsol+U single point, 8 runs (20 atoms, spin-polarised): from 21 s (24 k-points, light settings) to 48 s (36 k-points) on 4 vCPUs (Intel Xeon), summing to 4.0 min.", "PBEsol+U single point, 2 runs (20 atoms, spin-polarised): 32 s (150 k-points) and 1.7 min (192 k-points) on 16 vCPUs (Intel Xeon).", "PBEsol+U search for the lowest filling of the orbitals, 2 runs (20 atoms, spin-polarised, light settings): 26 s (12 k-points) and 3.0 min (8 k-points) on 4 vCPUs (Intel Xeon).", "PBEsol+U relaxation (20 atoms, 64 k-points, spin-polarised, 7 steps): 40 s on 16 vCPUs (AMD EPYC).", "PBEsol+U single point (20 atoms, 24 k-points, spin-polarised, light settings): 55 s on 4 vCPUs (Intel Xeon).", "PBEsol+U single point with band energies, 3 runs (20 atoms, 150 k-points, spin-polarised): from 23 s (bands at 60 k-points) to 72 s (bands at 259 k-points) on 16 vCPUs, summing to 2.1 min.", "PBEsol+U DFPT Γ-point phonons, permittivity and Born charges with their ground state (20 atoms, 150 k-points, further k-points of its own for the field's response, spin-polarised): 19 min on 16 vCPUs (Intel Xeon).", "Together these used 6.9 vCPU-hours."]}}